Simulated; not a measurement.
{"material": "Pm-3m PrCd(111) on P6₃/mmc SrIn₂P₂(0001)", "family": "metals on semiconductors and insulators", "design": {"substrate": "SrIn2P2", "film": "PrCd", "fit": 1}, "method": "One abrupt interface between two stoichiometric slabs in vacuum, at 0 K, with the film strained to the substrate. Indices are on the axes of each space group's standard setting. Each crystal was relaxed beforehand in r²SCAN+rVV10 in VASP. The learned potential PET-MAD ranked its faces and endings, and with D3 chose the arrangement, and but for magnetic metals and some other magnets set the film's thinning and inner displacements and each slab's far face, which DFT holds as they are. r²SCAN+rVV10 in our DFT code (PAW, 480 eV, dipole correction) relaxed up to 6 Å on each side of the interface, and the same atoms of each slab alone, for up to three pairs of endings. The values are those of the pair with the highest work of separation less the cost of its two cuts, which is the potential's less what the bare slabs gain in DFT. Band edges are those of the unstrained bulk crystals in HSE06, plus any spin–orbit shift from r²SCAN in VASP, lined up by the atoms' potentials in each slab's middle, and followed to the interface along any field there.", "check_against_measurements": {"summary": "The barriers were compared with published measurements on 249 pairs, whatever face was measured and with a pair's two barriers related by its measured gap, and were 0.45 eV off for electrons and 0.53 for holes (root mean square), with the largest misses on wide gaps. Their differences between two substrates under one metal beat predicting none, though for electrons only narrowly without the gaps of over 5 eV, but those between two metals on one substrate didn't: they were 0.44 eV off against 0.38, though 70% of those measured at 0.2 eV or more had the right sign. The works were compared with those of 62 pairs, mostly from liquid drops on ceramics or glass and then raised by 28% (the median by which the solid metals' calculated surface energies exceed their liquids' measured surface tensions), and were 0.76 J/m² too high on average, most of all on nitrides, SiC and diamond, and their differences were worse than predicting none (1.04 against 0.54 J/m²). The dipole is unchecked. Where two metals' barriers were calculated to differ by 0.65 eV or more, the measured difference was typically a third of that, so a ranking of metals is the calculation's, and may not hold in real contacts. The 25 electron barriers that were calculated at 0.6 eV or less, with 1.5 eV or more for holes, were 0.5 eV too low on average. About a fifth of the library was added after this comparison: most of its magnets, ordered alloys and semimetals, every crystal of over 24 atoms, and those with Pr, Nd or a noble gas. Eleven electron barriers with those metals, seven of them Cr's, were then 0.77 eV off, or 0.43 without Cr on BN, which was 2.2 eV too low. Three more were stopped unfinished.", "properties": {"electron barrier": {"bar": "missed, with an error in a change of substrate of 0.63 eV, against a bar of 0.40 and 1.31 for predicting no change", "least_change_taken_as_resolved": "0.65 eV"}, "hole barrier": {"bar": "missed, with an error in a change of substrate of 0.80 eV, against a bar of 0.40 and 1.71 for predicting no change", "least_change_taken_as_resolved": "0.8 eV"}}, "failed": {"a barrier's change between two metals on one substrate": "an error of 0.44 eV, against a bar of 0.40 and 0.38 for predicting no change", "work of separation": "an error in a change of 1.04 J/m², against a bar of 0.45 and 0.54 for predicting no change"}}, "known_limit": "Against measurements of liquid metals on crystals with a gap, this method's works of separation did worse than predicting no change. They are those of ideal, clean faces, and can be many times the measured ones, above all on diamond, SiC and nitrides.", "warnings": ["The 4f electrons of Pr are held in the core, as for a trivalent atom, by pslibrary's PAW files with an added f projector that was set by agreement with VASP.", "Nothing tests how far the two crystals would react in time, or whether this interface could be grown. Other faces, endings or oxygen contents can give very different values."], "caution": "Some of these results are doubtful; see the notes after them.", "substrate": {"formula": "SrIn2P2", "space_group": "P6_3/mmc", "lattice_lengths_A": [4.108, 4.108, 17.88], "face": "(0001)", "cells_in_the_ending": 1, "outer_planes_before_relaxing": "In, P at 1.1 Å", "on_the_relaxed_bare_face": "each element's outermost atom lies at a depth of 0.0 Å for In, 1.5 Å for P and 3.6 Å for Sr", "hse06_gap_eV": 1.0, "r2scan_rvv10_gap_without_spin_orbit_coupling_eV": 0.78, "spin_orbit_coupling_included": true, "bare_ionisation_energy_eV": 4.55, "bare_electron_affinity_eV": 3.55}, "film": {"formula": "PrCd", "space_group": "Pm-3m", "lattice_lengths_A": [3.85, 3.85, 3.85], "face": "(111)", "cells_in_the_ending": 1, "outer_planes_before_relaxing": "Pr, Cd at 1.1 Å, Pr at 2.2 Å", "on_the_relaxed_bare_face": "each element's outermost atom lies at a depth of 0.0 Å for Pr and 0.9 Å for Cd", "note": "The lattice lengths are the unstrained crystal's, and the bare levels the strained film's.", "bare_work_function_eV": 2.55}, "fit": "4 cells of PrCd(111) on 7 of SrIn₂P₂(0001), with [1-10] along [5-4-10], in 102.3 Å² and 153 atoms; the film is strained by −0.2% and −0.2% in the plane and +0.3% along its normal", "values": {"electron_barrier_eV": 0.8, "hole_barrier_eV": 0.2, "work_of_separation_J_per_m2": 2.38, "shortest_distance_across_A": 2.83, "interface_dipole_eV": -1.8}, "standard_errors": {}, "definitions": {"electron_barrier_eV": "The substrate's conduction edge less the Fermi level.", "hole_barrier_eV": "The Fermi level less the substrate's valence edge.", "work_of_separation_J_per_m2": "The energy to part the interface into two relaxed slabs, with the film still strained.", "shortest_distance_across_A": "The shortest distance between an atom of the substrate and one of the film.", "interface_dipole_eV": "How far joining raises the film's levels against the substrate's, from where a common vacuum level puts them."}, "search": ["the learned potential PET-MAD, with D3's dispersion, relaxed 32 placings of 2 pairs of endings, and has a work of separation of 2.37 J/m² for this one", "SrIn₂P₂ ends, before relaxing and in one cell of its face, in In, P at 1.1 Å", "PrCd ends, before relaxing and in one cell of its face, in Pr, Cd at 1.1 Å, Pr at 2.2 Å", "the potential has no spin, and was given La in place of Pr"], "other_endings": ["in the same DFT with PrCd ending in Cd, Pr at 1.1 Å, Cd at 2.2 Å, which ranks 0.43 J/m² behind: electron barrier 0.82 eV, hole barrier 0.18 eV, dipole −0.64 eV and work of separation 1.97 J/m², with a bare work function of 3.72 eV for PrCd and Cd–In nearest across (its joined cell's furthest atom, of Cd, moved 1.33 Å; less sure, for a field in a slab, states deep in a bare slab's gap and a rearranged joined cell)"], "bonding": "shortest distance across 2.83 Å (Pr–P, the film's atom first); contacts within 1.17 times their covalent radii and 0.7 Å of both atoms' shortest: Pr–P 9.8 per nm² at 2.83–3.30 Å, Cd–In 4.9 per nm² at 2.86–3.24 Å, Pr–In 17.6 per nm² at 3.02–3.50 Å", "structure": {"cell_A": [[-2.054, 10.672, 0.0], [-8.215, -7.115, 0.0], [0.0, 0.0, 51.2]], "symbols": "In P Sr P In In P Sr P In In P Sr P In In P Sr P In In P Sr P In In P Sr P In In P Sr P In In P Sr P In In P Sr P In In P Sr P In In P Sr P In In P Sr P In In P Sr P In In P Sr P In In P Sr P In In P Sr P In In P Sr P In In P Sr P In In P Sr P In In P Sr P In In P Sr P In Cd Pr Cd Pr Cd Pr Cd Pr Cd Pr Cd Pr Cd Pr Cd Pr Cd Pr Cd Pr Cd Pr Cd Pr Cd Pr Cd Pr Cd Pr Cd Pr Cd Pr Cd Pr Cd Pr Cd Pr Cd Pr Cd Pr Cd Pr Cd Pr", "substrate_atoms": 105, "positions_from_the_learned_potential_A": [[-4.11, -2.37, 6.6], [-6.16, -1.18, 7.81], [-6.16, -3.56, 9.73], [-4.11, -2.37, 11.72], [-6.16, -1.19, 12.85], [-6.16, -1.19, 15.63], [-4.11, -2.37, 16.77], [-6.16, -3.56, 18.71], [-6.16, -1.19, 20.66], [-4.11, -2.37, 21.79], [-4.11, -2.37, 24.57], [-6.16, -1.19, 25.71], [-6.23, -3.59, 27.64], [-4.13, -2.53, 29.36], [-5.8, -1.1, 30.58], [-6.16, 1.19, 6.6], [-8.22, 2.37, 7.81], [-8.21, 0.0, 9.73], [-6.16, 1.19, 11.72], [-8.22, 2.37, 12.85], [-8.22, 2.37, 15.63], [-6.16, 1.19, 16.77], [-8.22, 0.0, 18.71], [-8.22, 2.37, 20.66], [-6.16, 1.19, 21.79], [-6.16, 1.19, 24.57], [-8.22, 2.37, 25.71], [-8.26, 0.05, 27.67], [-6.29, 1.24, 29.59], [-7.26, 2.97, 31.43], [-2.05, 1.19, 6.6], [-4.11, 2.37, 7.81], [-4.11, 0.0, 9.73], [-2.05, 1.19, 11.72], [-4.11, 2.37, 12.85], [-4.11, 2.37, 15.63], [-2.05, 1.19, 16.77], [-4.11, 0.0, 18.71], [-4.11, 2.37, 20.66], [-2.05, 1.19, 21.79], [-2.05, 1.19, 24.57], [-4.11, 2.37, 25.71], [-4.1, 0.06, 27.6], [-1.96, 1.26, 29.58], [-2.08, 4.54, 31.19], [-4.11, 4.74, 6.6], [-6.16, 5.93, 7.81], [-6.16, 3.56, 9.73], [-4.11, 4.74, 11.72], [-6.16, 5.93, 12.85], [-6.16, 5.93, 15.63], [-4.11, 4.74, 16.77], [-6.16, 3.56, 18.71], [-6.16, 5.93, 20.66], [-4.11, 4.74, 21.79], [-4.11, 4.74, 24.57], [-6.16, 5.93, 25.71], [-6.21, 3.57, 27.69], [-4.05, 4.43, 29.49], [-5.85, 5.68, 30.81], [-8.22, 4.74, 6.6], [-8.22, -4.74, 7.81], [-8.21, -7.11, 9.73], [-8.22, 4.74, 11.72], [-8.22, -4.74, 12.85], [-8.22, -4.74, 15.63], [-8.22, 4.74, 16.77], [0.0, 0.0, 18.71], [-8.22, -4.74, 20.66], [-8.22, 4.74, 21.79], [-8.22, 4.74, 24.57], [-8.22, -4.74, 25.71], [-0.0, 0.0, 27.69], [-8.27, 4.8, 29.77], [-7.0, -3.76, 31.54], [-8.22, -2.37, 6.6], [-2.05, 5.93, 7.81], [-2.05, 3.56, 9.73], [-8.22, -2.37, 11.72], [-2.05, 5.93, 12.85], [-2.05, 5.93, 15.63], [-8.22, -2.37, 16.77], [-2.05, 3.56, 18.71], [-2.05, 5.93, 20.66], [-8.22, -2.37, 21.79], [-8.22, -2.37, 24.57], [-2.05, 5.93, 25.71], [-2.0, 3.54, 27.64], [-8.2, -2.21, 29.64], [-3.28, 7.2, 31.62], [-2.05, 8.3, 6.6], [-2.05, -1.18, 7.81], [-4.11, 7.12, 9.73], [-2.05, 8.3, 11.72], [-2.05, -1.19, 12.85], [-2.05, -1.19, 15.63], [-2.05, 8.3, 16.77], [-4.11, 7.11, 18.71], [-2.05, -1.19, 20.66], [-2.05, 8.3, 21.79], [-2.05, 8.3, 24.57], [-2.05, -1.19, 25.71], [-4.0, 7.04, 27.72], [-1.98, 8.51, 29.8], [-2.4, -1.06, 30.47], [-2.44, 0.27, 44.6], [-2.44, 8.57, 43.77], [-3.47, -2.69, 42.85], [-2.44, 0.28, 41.44], [-2.43, 8.58, 40.41], [-3.46, -2.69, 39.21], [-2.43, 0.28, 38.1], [-2.37, 8.49, 37.18], [-3.22, -2.77, 35.94], [-2.56, 0.33, 34.82], [-2.5, 8.57, 34.07], [-4.0, -2.45, 32.85], [-3.47, 5.61, 44.6], [-1.41, 3.24, 43.77], [-4.49, 2.65, 42.85], [-3.46, 5.61, 41.44], [-1.41, 3.24, 40.41], [-4.49, 2.65, 39.21], [-3.46, 5.61, 38.1], [-1.43, 3.33, 36.98], [-4.57, 2.69, 35.69], [-3.4, 5.42, 34.34], [-1.3, 3.09, 33.58], [-4.1, 1.98, 31.38], [-6.55, -3.29, 44.6], [-6.55, 5.01, 43.77], [-7.58, -6.25, 42.85], [-6.55, -3.28, 41.44], [-6.54, 5.02, 40.41], [-7.57, -6.24, 39.21], [-6.54, -3.28, 38.1], [-6.53, 5.05, 36.96], [-7.75, -6.29, 35.73], [-6.62, -3.37, 34.81], [-6.6, 5.0, 33.58], [-8.23, -6.76, 31.8], [-7.57, 2.05, 44.6], [-5.52, -0.32, 43.77], [-8.6, -0.91, 42.85], [-7.57, 2.05, 41.44], [-5.51, -0.31, 40.41], [-8.59, -0.91, 39.21], [-7.57, 2.06, 38.1], [-5.52, -0.38, 36.99], [-8.65, -0.82, 35.45], [-7.64, 2.27, 34.71], [-5.72, -0.03, 33.81], [-8.35, -0.03, 31.82]], "relaxed_positions_A": [[-4.11, -2.37, 6.6], [-6.16, -1.18, 7.81], [-6.16, -3.56, 9.73], [-4.11, -2.37, 11.72], [-6.16, -1.19, 12.85], [-6.16, -1.19, 15.63], [-4.11, -2.37, 16.77], [-6.16, -3.56, 18.71], [-6.16, -1.19, 20.66], [-4.11, -2.37, 21.79], [-4.11, -2.37, 24.57], [-6.16, -1.19, 25.71], [-6.23, -3.59, 27.63], [-4.17, -2.51, 29.42], [-5.84, -1.05, 30.61], [-6.16, 1.19, 6.6], [-8.22, 2.37, 7.81], [-8.21, 0.0, 9.73], [-6.16, 1.19, 11.72], [-8.22, 2.37, 12.85], [-8.22, 2.37, 15.63], [-6.16, 1.19, 16.77], [-8.22, 0.0, 18.71], [-8.22, 2.37, 20.66], [-6.16, 1.19, 21.79], [-6.16, 1.19, 24.57], [-8.22, 2.37, 25.71], [-8.25, 0.04, 27.66], [-6.29, 1.27, 29.59], [-7.2, 3.01, 31.5], [-2.05, 1.19, 6.6], [-4.11, 2.37, 7.81], [-4.11, 0.0, 9.73], [-2.05, 1.19, 11.72], [-4.11, 2.37, 12.85], [-4.11, 2.37, 15.63], [-2.05, 1.19, 16.77], [-4.11, 0.0, 18.71], [-4.11, 2.37, 20.66], [-2.05, 1.19, 21.79], [-2.05, 1.19, 24.57], [-4.11, 2.37, 25.71], [-4.12, 0.05, 27.57], [-1.99, 1.25, 29.5], [-1.98, 4.54, 31.27], [-4.11, 4.74, 6.6], [-6.16, 5.93, 7.81], [-6.16, 3.56, 9.73], [-4.11, 4.74, 11.72], [-6.16, 5.93, 12.85], [-6.16, 5.93, 15.63], [-4.11, 4.74, 16.77], [-6.16, 3.56, 18.71], [-6.16, 5.93, 20.66], [-4.11, 4.74, 21.79], [-4.11, 4.74, 24.57], [-6.16, 5.93, 25.71], [-6.17, 3.58, 27.69], [-3.99, 4.49, 29.52], [-5.86, 5.65, 30.82], [-8.22, 4.74, 6.6], [-8.22, -4.74, 7.81], [-8.21, -7.11, 9.73], [-8.22, 4.74, 11.72], [-8.22, -4.74, 12.85], [-8.22, -4.74, 15.63], [-8.22, 4.74, 16.77], [0.0, 0.0, 18.71], [-8.22, -4.74, 20.66], [-8.22, 4.74, 21.79], [-8.22, 4.74, 24.57], [-8.22, -4.74, 25.71], [0.01, -0.0, 27.66], [-8.27, 4.78, 29.77], [-6.92, -3.84, 31.52], [-8.22, -2.37, 6.6], [-2.05, 5.93, 7.81], [-2.05, 3.56, 9.73], [-8.22, -2.37, 11.72], [-2.05, 5.93, 12.85], [-2.05, 5.93, 15.63], [-8.22, -2.37, 16.77], [-2.05, 3.56, 18.71], [-2.05, 5.93, 20.66], [-8.22, -2.37, 21.79], [-8.22, -2.37, 24.57], [-2.05, 5.93, 25.71], [-2.0, 3.54, 27.62], [-8.16, -2.24, 29.69], [-3.28, 7.16, 31.61], [-2.05, 8.3, 6.6], [-2.05, -1.18, 7.81], [-4.11, 7.12, 9.73], [-2.05, 8.3, 11.72], [-2.05, -1.19, 12.85], [-2.05, -1.19, 15.63], [-2.05, 8.3, 16.77], [-4.11, 7.11, 18.71], [-2.05, -1.19, 20.66], [-2.05, 8.3, 21.79], [-2.05, 8.3, 24.57], [-2.05, -1.19, 25.71], [-4.03, 7.06, 27.71], [-2.03, 8.49, 29.76], [-2.38, -1.05, 30.4], [-2.48, 0.25, 44.45], [-2.48, 8.55, 43.62], [-3.51, -2.71, 42.7], [-2.48, 0.25, 41.29], [-2.47, 8.56, 40.26], [-3.5, -2.71, 39.06], [-2.47, 0.25, 37.95], [-2.45, 8.51, 37.08], [-3.29, -2.85, 35.84], [-2.6, 0.24, 34.73], [-2.45, 8.57, 34.0], [-3.95, -2.47, 32.72], [-3.5, 5.58, 44.45], [-1.45, 3.21, 43.62], [-4.53, 2.62, 42.7], [-3.5, 5.59, 41.29], [-1.44, 3.22, 40.26], [-4.52, 2.62, 39.06], [-3.5, 5.59, 37.95], [-1.45, 3.29, 36.91], [-4.55, 2.68, 35.7], [-3.32, 5.45, 34.37], [-1.36, 2.92, 33.54], [-4.05, 2.01, 31.29], [-6.59, -3.31, 44.45], [-6.59, 4.99, 43.62], [-7.61, -6.27, 42.7], [-6.58, -3.31, 41.29], [-6.58, 5.0, 40.26], [-7.61, -6.27, 39.06], [-6.58, -3.3, 37.95], [-6.59, 5.03, 36.89], [-7.79, -6.33, 35.67], [-6.71, -3.37, 34.69], [-6.55, 5.07, 33.63], [-8.23, -6.8, 31.72], [-7.61, 2.03, 44.45], [-5.56, -0.35, 43.62], [-8.64, -0.94, 42.7], [-7.61, 2.03, 41.29], [-5.55, -0.34, 40.26], [-8.63, -0.93, 39.06], [-7.61, 2.03, 37.95], [-5.53, -0.4, 36.89], [-8.61, -0.75, 35.49], [-7.65, 2.26, 34.64], [-5.77, -0.12, 33.72], [-8.4, 0.1, 31.73]], "largest_force_eV_per_A": 0.013}, "notes_on_the_results": {"warnings": ["The slab of SrIn₂P₂ carries a field, by which its levels are put 0.14 eV lower at the interface than in its middle. The values are less sure for that.", "Alone, the slab of SrIn₂P₂ has states deep in its gap, as a face that isn't fully reconstructed does. Its bare levels, the dipole and the work may therefore be far from a real surface's, and so may the line-up where the crystals hardly bond.", "The joined cell has rearranged, moving an atom of In in SrIn₂P₂ by 3.1 Å and an atom of Pr in PrCd by 1.3 Å, and another search could end elsewhere.", "The crystals have begun to react or mix, and the values include that. These atoms have lost at least half of their shortest bonds to their own crystal, and are bonded to the other: 1 P of SrIn₂P₂ (from In to Pr), 1 In of SrIn₂P₂ (from P to Cd) and 1 Pr of PrCd (from Cd to P)."]}, "run_times": ["structure search with the learned potential PET-MAD and D3 (153 atoms): 287 s on 16 vCPUs (AMD EPYC).", "r²SCAN+rVV10 potentials and edges of a bulk crystal in our DFT code (10 atoms): 7 s on 16 vCPUs (Intel Xeon).", "HSE06 band edges of a bulk crystal in our DFT code (10 atoms): 7 s on 16 vCPUs (AMD EPYC).", "r²SCAN+rVV10 relaxation of a slab in our DFT code, 5 runs (48 to 153 atoms): 90 to 1,638 s each on 16 vCPUs (AMD EPYC).", "r²SCAN+rVV10 single point of a slab in our DFT code, 2 runs (153 atoms): 283 to 409 s each on 60 vCPUs (AMD EPYC, Intel Xeon).", "r²SCAN+rVV10 single point of a slab in our DFT code, 3 runs (48 to 105 atoms): 86 to 451 s each on 16 vCPUs (AMD EPYC)."]}